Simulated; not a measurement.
{"formula": "FrIF6", "space_group": "R-3", "property": "effective masses", "method": {"name": "r²SCAN without spin–orbit coupling or phonons, as the bare bands' conductivity masses, averaged over each edge's carriers at 300 K", "program": "The DFT code and BoltzTraP2 26.3.1"}, "notes": ["A carrier's mass is the harmonic mean over directions.", "The distance to the next band is the least at one k-point, among the states within 0.1 eV of the edge.", "Spin–orbit coupling on its heavy atoms can change the masses markedly.", "Coordinates of k are in the reciprocal axes of the conventional cell.", "The remaining notes are on the crystal's structure and ground state.", "Nearly all the compounds of Fr from which the hull is built are copies of like elements' compounds, so a missing competing phase is likelier than usual.", "The gap of a halide in r²SCAN is typically 25 to 35% too narrow, by our tests.", "With spin–orbit coupling a gap in r²SCAN is usually too narrow, so it needn't be nearer the real one than the gap without."], "caution": "Some of these results are doubtful; see the notes after them.", "values": {"electron_mass_mₑ": 3.3, "electron_masses_by_direction_mₑ": {"in the ab plane": 3.0, "along c": 4.0}, "electron_density_of_states_mass_mₑ": 6.5, "effective_density_of_conduction_states_at_300_K_per_cm3": 4.1e+20, "conduction_bottom_at": "zone-boundary point k = (0.5, 0, 0.5)", "distance_to_the_next_conduction_band_eV": 0.1, "hole_mass_mₑ": 12, "hole_masses_by_direction_mₑ": {"in the ab plane": 9.3, "along c": 23}, "hole_density_of_states_mass_mₑ": 17, "effective_density_of_valence_states_at_300_K_per_cm3": 1.8e+21, "valence_top_at": "zone-boundary point k = (0.5, 0, 0.5)", "distance_to_the_next_valence_band_eV": 2.35}, "structure": {"cell": {"a": 8.112, "c": 8.378}, "sites": [["Fr", "3a", 0, 0, 0], ["I", "3b", 0, 0, 0.5], ["F", "18f", 0.0487, 0.2182, 0.6413]], "relaxed_in": "r²SCAN", "starting_structure": "a guess, made by putting other elements into another crystal's structure, with its cell estimated from like compounds, by learned potentials and a fit to DFT's volumes"}, "ground_state": {"method": "r²SCAN", "program": "dft", "energy_above_hull_meV_per_atom": 11, "magnetic_order": "none"}, "notes_on_the_results": {"on_the_method": {"known_error": "We have no test on bands as narrow as its electrons' and holes', whose masses depend strongly on the functional, and whose real carriers often hop as small polarons."}}, "run_times": {"this_property": ["r²SCAN single point with band energies, 2 runs (8 atoms, 81 k-points): 10 s (bands at 59 k-points) and 23 s (bands at 94 k-points) on 4 vCPUs (Intel Xeon).", "r²SCAN single point with band energies, 3 runs (8 atoms, 81 k-points): from 6 s (bands at 320 k-points) to 13 s (bands at 274 k-points) on 16 vCPUs (AMD EPYC), summing to 26 s.", "BoltzTraP2, band interpolation and Boltzmann transport (8 atoms, 4 bands, 399 irreducible k-points): 5 s on 4 vCPUs (Intel Xeon).", "Together these used 9.5 vCPU-minutes."]}}